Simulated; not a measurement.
{"formula": "La2Ir2Te", "space_group": "P6_3/mmc", "property": "orbital make-up of the electronic states", "method": {"name": "r²SCAN+rVV10, with Löwdin's projections of the states", "program": "our DFT code", "known_error": "In our tests on 61 crystals, our DFT code and VASP agreed within 0.05 eV on a centre and 1 point on a share nine times in ten, but another choice of orbitals often changes a share by 10 to 60% of itself, and typically moves a centre by 0.1 eV, or by 0.3 for an early metal's d and 0.7 for a metal's p."}, "notes": ["Our DFT code projects the states on free atoms' orbitals, made orthogonal by Löwdin's method, and our own script averages over energy, so counts and shares are approximate.", "A shell's centre is the mean energy of the middle 80% of its filled states, over all its element's atoms, and its marks are the means around their 10% and 90% points. Its count includes its share of the bonds, so a formally empty shell has one too.", "Energies are from the Fermi level, and states are counted down to −12 eV, or −17 for La 5d, Te 5s and Te 5p. A shell may have gaps between its marks, so its centre is a mean and needn't be a level. Weight in a distant band can pull a mark far out, and the centre too.", "Densities of states are of both spins, and are converged to about 5%, except beside narrow peaks and in dips. Those at the Fermi level are averaged over about 0.1 eV, so beside a steep edge they take in its tail.", "The rest of the states lies in shells that aren't named, such as most elements' outer s, or in no orbital, as between the atoms. Most metals' empty p shells aren't projected on, so their neighbours' counts and shares take in part of that weight.", "The d shell of La is wide enough to take in part of the neighbours' states, so its weight in the filled states and at the Fermi level can be too high.", "The f shell of La is empty in the free atom, so its count is mixed in from other states, and its weight in the filled states and at the Fermi level depends much on the projection.", "These states are calculated without spin–orbit coupling, which would split Ir 5d and Te 5p."], "structure": {"cell": {"a": 4.37, "c": 16.53}, "sites": [["La", "4e", 0, 0, 0.115], ["Ir", "4f", "1/3", "2/3", 0.5017], ["Te", "2c", "1/3", "2/3", 0.25]], "relaxed_in": "r²SCAN+rVV10", "starting_structure": "a guess, made by putting other elements into another crystal's structure, and relaxing or resizing it with learned potentials"}, "values": {"filled_shells": {"La 5d": {"electrons_per_atom": 2.0, "centre_eV": -2.9, "lower_mark_eV": null, "upper_mark_eV": -1.0}, "La 4f": {"electrons_per_atom": 0.2, "centre_eV": -1.98, "lower_mark_eV": -4.3, "upper_mark_eV": -0.4}, "Ir 5d": {"electrons_per_atom": 8.0, "centre_eV": -2.78, "lower_mark_eV": -4.7, "upper_mark_eV": -0.7}, "Te 5s": {"electrons_per_atom": 1.7, "centre_eV": -11.22, "lower_mark_eV": -11.4, "upper_mark_eV": -10.8}, "Te 5p": {"electrons_per_atom": 4.6, "centre_eV": -2.83, "lower_mark_eV": -3.9, "upper_mark_eV": -1.6}}, "states_at_the_fermi_level_per_eV_per_atom": 0.27, "mean_states_per_eV_per_atom_in_ranges_from_the_fermi_level": {"−1.5 to 0 eV": 0.78, "−0.3 to 0 eV": 0.47, "0 to 0.3 eV": 0.16, "0 to 1.5 eV": 0.63}, "shares_at_the_fermi_level_percent": {"Ir 5d": 72, "La 5d": 17, "La 4f": 4, "Te 5p": 2, "the rest": 6}, "states_at_the_fermi_level_per_eV_per_atom_of_its_element": {"La 5d": 0.12, "La 4f": 0.025, "Ir 5d": 0.49, "Te 5s": 0.002, "Te 5p": 0.028}}, "ground_state": {"method": "r²SCAN+rVV10", "program": "our DFT code", "energy_above_hull_meV_per_atom": 3, "magnetic_order": "none"}, "notes_on_the_results": {"notes": ["Part of La 5d lies far down, among the s bands, which pull its lower mark down to −6.1 eV, so that isn't given as a value.", "Within 1.5 eV of the Fermi level the density of states, per eV and atom and averaged over about 0.1 eV, is highest (1.60) at the upper end of that range. Within 1.5 eV of the Fermi level it is lowest (0.13) at +0.20 eV."]}, "run_times": {"this_property": ["Our DFT code, r²SCAN+rVV10 single point with density of states (10 atoms, 243 k-points, 1,156-point k-mesh for the density of states): 22 s on 16 vCPUs (AMD EPYC)."]}}